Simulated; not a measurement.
{"series": "Thermal ALD on Co(0001) with N2O", "what_changes": "the metal's precursor", "about": "These values are gathered from the members' own records, and the series may have further members that aren't given here. A pair of members is compared in the methods that have both. The methods disagree on it if two put it in opposite orders, each by more than any stated margin, and it's otherwise too close to tell if one is within that margin. Signs are counted likewise. A percentage is null where the mean size is within the margin. Agreement between methods doesn't show that they're right.", "quantities": [{"quantity": "the lowest temperature at which the film grows, limited or not, in K", "methods_and_checks": ["Our own mean-field simulations of thermal ALD on one face of the film, every 25 °C from 50 to 650 °C, with rate constants from plane-wave DFT: rev-vdW-DF2's structures and vibrations, and each functional's single points. Doses are 10 Pa of the precursor for 2 s and 100 Pa of each co-reactant for 10 s. optB88-vdW is close kin to rev-vdW-DF2, and RPBE has no dispersion, which can give a molecule a false barrier to landing. The model has only the film's own surface and buries free carbon only where a quantity says so, so it can miss the decomposition that ends a real window. It assumes that by-products never return, so that an uphill cycle can run, that a dose of Si or B limits itself, and that just one layer of a compound film can react in a cycle, and mixes freely. It also assumes that H and a co-reactant's own species don't crowd the precursor's, though in DFT's layers they do. Many windows rest on that, so a note gives rev-vdW-DF2's value with shared crowding where it differs. Each cycle has its own list of steps, whose choice can change a carbon-bearing precursor's growth hundreds of times, and decide whether there is any. A full layer can jam, since a step's products need their whole size in it, which can give a false lack of growth. Growth can be very sensitive to those sizes: making one residue 7% smaller cut one cycle's a hundredfold, and giving fragments that differ only in H their own sizes, in place of one, moved some onsets by over 200 K, in several functionals alike. Growth counts as the film's where it's near its composition, the precursor doesn't go on depositing with its residues, and no one foreign solid stays favoured, with over one atom a nm² of its foreign elements on the face, through all the doses (in unlimited growth, the precursor's) of the last cycle, or of most of the last ones where they swing. One usually is after some dose, so a real film may be impure. Growth doesn't count as self-limited where a longer dose of the precursor, or of a co-reactant with Al or Zn, was found to raise the deposit steeply, to several layers. All four functionals put every checked deposition from a halide, a carbonyl or RuO4 too far uphill, by about half of its enthalpy's mean size, so a lack of growth, or etching, may be false even where they agree. This model missed our pass mark against published processes (70% of each outcome right, and temperatures within 50 K, better than guessing their median and 75% in order). So did an earlier version, whose cases guided its changes. It ran at its own doses, on flat faces, and is fitted to no case, but wasn't built blind to any. Growth counted, self-limited or not, at any temperature that the paper tried, unless one foreign solid stayed favoured. The figures are rev-vdW-DF2's. Its new cases are too few for a pass. Of 6 processes that grew the metal, it grew it in 3, but all of those are just old cases with one more dose. In 6 that grew an oxide or a nitride, it grew no metal, but nothing else either. For 7 precursors, its temperatures of decomposition were a mean 219 K from the published ones (42% of the absolute temperature; +162 K with its sign), or 120 K (23%; +40 K) if their carbon can become graphite, against 85 K for guessing their median. Many of the published ones are only upper bounds, and one is disputed. On the old cases, which are no test of the changes, it grew the metal in 19 of the 24 that did (RPBE in 4, and rev-vdW-DF2 in 2 if every adsorbate crowds every other), and wrongly in 3 of the 11 that didn't. It was off by 78 K (16%; +58 K) in 18 lowest reported temperatures of growth, against 47 K for guessing, and by 267 K (50%; +255 K) in 8 of decomposition, or 126 K (24%; +37 K) with graphite, against 86 K. Temperatures outside 50 to 650 °C count as those ends, and without graphite 9 of the 15 precursors didn't decompose below 650 °C. Most of the processes that grew the metal burn the ligands of Ru, Rh or Ir, and none confirms the model's growth from a chloride, or of a silicide or an aluminide. The model also missed our pass mark on published processes for Co, Cu, Ni, Pt, W and four nitrides, with no silicide or aluminide among them. They were listed beforehand, but the model was then changed after runs on closely related cycles, and a few weren't calculated. In rev-vdW-DF2 it grew the metal in 13 of 15 that did (7 if every adsorbate crowds every other, and 4 in RPBE), though two of those were only a Cu precursor's own decomposition. The count stayed at 13 until more of nitrogen's steps were added, which made it 14, but that came after these results had been seen, so the gain is no test. It grew the metal in just 2 of 12 more that had been set aside as poorer tests. It grew a conducting nitride in 2 of 10 that did, and only from 450 °C. Of 28 that gave an oxide, another nitride or nothing, it wrongly grew the conductor in 11 (4 with that crowding), and nothing in 14. With O₂ or O₃ as the only co-reactant, all 12 processes of Co, Cu, Ni and W really gave oxides, but it gave the metal in 7. It was off by a mean 122 K (23% of the absolute temperature; +89 K with its sign) in 11 lowest reported temperatures of growth, most of all on the nitrides, against 79 K for guessing their median. In 11 temperatures of decomposition, many only bounds and none on Cu or Ni, it was off by 264 K (51%; +264 K), or 135 K (26%; +84 K) with graphite, against 66 K. Those figures count as 650 °C the 2 that didn't grow below that, and the 7 that didn't decompose (1 with graphite)."], "members": [{"member": "Co(CH2CHCH2)(CO)3", "note": "None up to 923 K in r²SCAN+rVV10. With shared crowding, 923 K. How much of it would form wasn't calculated. At 350 °C rev-vdW-DF2 favours solid C after Co(CH2CHCH2)(CO)3, by 1.06 eV an atom; and Co3O4 after N2O, by 0.19 eV an atom. The model keeps such atoms on top, for another dose to remove, so a real film may be less pure, or that solid. With no Hubbard U, rev-vdW-DF2 forms CoO from its elements with a static energy of -1.58 eV, 32% less in size than r²SCAN+rVV10's -2.33, so it may miss an oxide. The precursor's carbon has no sink in the model's main runs, so any that stays shuts the face, and limits the growth by assumption. A lack of deposition by the precursor alone, or a window's upper end, is therefore no sign that it's stable. In the other limit, if its carbon can also become graphite with no barrier, which may be too easy, the precursor alone first goes on depositing at 100 °C in rev-vdW-DF2. Only bare C atoms and chains become graphite, so any other fragments can jam the face, and delay that by over 100 K. At 175 °C in rev-vdW-DF2 the cycles don't settle, but swing, and their mean is given. Such swings need the model's uniform layer, and may not be real. Near or below the simulated amounts of C*, DFT's layers rebuild the face or react, so their saturation is unsure, and a real face may go on reacting.", "rev-vdW-DF2": 548.0, "optB88-vdW": 548.0, "RPBE": 698.0}, {"member": "Co(CO)3(NO)", "note": "None up to 923 K in optB88-vdW. In optB88-vdW it may lie at a temperature above 673 K whose equations couldn't be integrated. With shared crowding, 923 K. The cycles already deposit from 398 K in rev-vdW-DF2 (solid CoN), 373 K in r²SCAN+rVV10 (solid CoN) and 398 K in optB88-vdW (solid CoN), and only the favouring of that solid keeps this from counting. How much of it would form wasn't calculated. With no Hubbard U, rev-vdW-DF2 forms CoO from its elements with a static energy of -1.58 eV, 32% less in size than r²SCAN+rVV10's -2.33, so it may miss an oxide. At 150 to 175 °C in rev-vdW-DF2; 125 to 150 °C in r²SCAN+rVV10; 125 to 150 °C in optB88-vdW; 100 to 150 °C in RPBE the deposit rises in step with the precursor's dose, though the precursor alone deposits almost nothing. That run has only the shared steps, and may crowd the precursor's own O, N or Si differently, so either result may be false. The precursor's carbon has no sink in the model's main runs, so any that stays shuts the face, and limits the growth by assumption. A lack of deposition by the precursor alone, or a window's upper end, is therefore no sign that it's stable. In the other limit, if its carbon can also become graphite with no barrier, which may be too easy, the precursor alone first goes on depositing at 225 °C in rev-vdW-DF2. Only bare C atoms and chains become graphite, so any other fragments can jam the face, and delay that by over 100 K.", "rev-vdW-DF2": 898.0, "r²SCAN+rVV10": 748.0, "RPBE": 348.0}, {"member": "Co(EtCp)2", "note": "None up to 923 K in RPBE. With shared crowding, none. The cycles already deposit from 498 K in rev-vdW-DF2 (solid C), 523 K in r²SCAN+rVV10 (solid C) and 498 K in optB88-vdW (solid C), and only the favouring of that solid keeps this from counting. How much of it would form wasn't calculated. At 350 °C rev-vdW-DF2 favours solid C after Co(EtCp)2, by 0.72 eV an atom; and Co3O4 after N2O, by 0.19 eV an atom. The model keeps such atoms on top, for another dose to remove, so a real film may be less pure, or that solid. With no Hubbard U, rev-vdW-DF2 forms CoO from its elements with a static energy of -1.58 eV, 32% less in size than r²SCAN+rVV10's -2.33, so it may miss an oxide. The precursor's carbon has no sink in the model's main runs, so any that stays shuts the face, and limits the growth by assumption. A lack of deposition by the precursor alone, or a window's upper end, is therefore no sign that it's stable. In the other limit, if its carbon can also become graphite with no barrier, which may be too easy, the precursor alone first goes on depositing at 200 °C in rev-vdW-DF2. Only bare C atoms and chains become graphite, so any other fragments can jam the face, and delay that by over 100 K. Near or below the simulated amounts of C*, DFT's layers rebuild the face or react, so their saturation is unsure, and a real face may go on reacting.", "rev-vdW-DF2": 548.0, "r²SCAN+rVV10": 623.0, "optB88-vdW": 573.0}, {"member": "Co(Me-amd)2", "note": "None up to 923 K in RPBE. With shared crowding, none. The cycles already deposit from 498 K in rev-vdW-DF2 (solid C), 523 K in r²SCAN+rVV10 (solid C) and 523 K in optB88-vdW (solid C), and only the favouring of that solid keeps this from counting. How much of it would form wasn't calculated. At 350 °C rev-vdW-DF2 favours solid C after Co(Me-amd)2, by 0.81 eV an atom; and Co3O4 after N2O, by 0.19 eV an atom. The model keeps such atoms on top, for another dose to remove, so a real film may be less pure, or that solid. With no Hubbard U, rev-vdW-DF2 forms CoO from its elements with a static energy of -1.58 eV, 32% less in size than r²SCAN+rVV10's -2.33, so it may miss an oxide. The precursor's carbon has no sink in the model's main runs, so any that stays shuts the face, and limits the growth by assumption. A lack of deposition by the precursor alone, or a window's upper end, is therefore no sign that it's stable. In the other limit, if its carbon can also become graphite with no barrier, which may be too easy, the precursor alone first goes on depositing at 250 °C in rev-vdW-DF2. Only bare C atoms and chains become graphite, so any other fragments can jam the face, and delay that by over 100 K. Each functional takes free Co(Me-amd)2 at its own lowest spin, with 1 unpaired electron in rev-vdW-DF2, but 3 in r²SCAN+rVV10. On the face they all began from rev-vdW-DF2's spin, so one that favours another may bind it too weakly, by up to several tenths of an eV. At 225 °C in r²SCAN+rVV10 the cycles don't settle, but swing, and their mean is given. Such swings need the model's uniform layer, and may not be real. Near or below the simulated amounts of C*, DFT's layers rebuild the face or react, so their saturation is unsure, and a real face may go on reacting.", "rev-vdW-DF2": 573.0, "r²SCAN+rVV10": 623.0, "optB88-vdW": 598.0}, {"member": "Co(acac)2", "note": "None up to 923 K in RPBE. With shared crowding, none. The cycles already deposit from 498 K in rev-vdW-DF2 (solid C), 448 K in r²SCAN+rVV10 (solid C) and 498 K in optB88-vdW (solid C), and only the favouring of that solid keeps this from counting. How much of it would form wasn't calculated. At 350 °C rev-vdW-DF2 favours solid C after Co(acac)2, by 0.83 eV an atom; and Co3O4 after N2O, by 0.19 eV an atom. The model keeps such atoms on top, for another dose to remove, so a real film may be less pure, or that solid. With no Hubbard U, rev-vdW-DF2 forms CoO from its elements with a static energy of -1.58 eV, 32% less in size than r²SCAN+rVV10's -2.33, so it may miss an oxide. The precursor's carbon has no sink in the model's main runs, so any that stays shuts the face, and limits the growth by assumption. A lack of deposition by the precursor alone, or a window's upper end, is therefore no sign that it's stable. In the other limit, if its carbon can also become graphite with no barrier, which may be too easy, the precursor alone first goes on depositing at 150 °C in rev-vdW-DF2. Only bare C atoms and chains become graphite, so any other fragments can jam the face, and delay that by over 100 K. Each functional takes free Co(acac)2 at its own lowest spin, with 1 unpaired electron in rev-vdW-DF2, but 3 in r²SCAN+rVV10. On the face they all began from rev-vdW-DF2's spin, so one that favours another may bind it too weakly, by up to several tenths of an eV. Near or below the simulated amounts of C*, DFT's layers rebuild the face or react, so their saturation is unsure, and a real face may go on reacting.", "rev-vdW-DF2": 548.0, "r²SCAN+rVV10": 548.0, "optB88-vdW": 548.0}, {"member": "Co(acac)3", "note": "None up to 923 K in RPBE. With shared crowding, none. The cycles already deposit from 498 K in rev-vdW-DF2 (solid C), 448 K in r²SCAN+rVV10 (solid C) and 498 K in optB88-vdW (solid C), and only the favouring of that solid keeps this from counting. How much of it would form wasn't calculated. At 350 °C rev-vdW-DF2 favours solid C after Co(acac)3, by 0.75 eV an atom; and Co3O4 after N2O, by 0.19 eV an atom. The model keeps such atoms on top, for another dose to remove, so a real film may be less pure, or that solid. With no Hubbard U, rev-vdW-DF2 forms CoO from its elements with a static energy of -1.58 eV, 32% less in size than r²SCAN+rVV10's -2.33, so it may miss an oxide. As the precursor lands, a ligand already lets go of much of its hold on the metal, so its binding includes that, and its first barriers aren't those of the whole molecule. Whether a search finds such a form is partly chance, and can make similar precursors' binding differ by over 2 eV. The precursor's carbon has no sink in the model's main runs, so any that stays shuts the face, and limits the growth by assumption. A lack of deposition by the precursor alone, or a window's upper end, is therefore no sign that it's stable. In the other limit, if its carbon can also become graphite with no barrier, which may be too easy, the precursor alone first goes on depositing at 175 °C in rev-vdW-DF2. Only bare C atoms and chains become graphite, so any other fragments can jam the face, and delay that by over 100 K. Near or below the simulated amounts of C*, DFT's layers rebuild the face or react, so their saturation is unsure, and a real face may go on reacting.", "rev-vdW-DF2": 548.0, "r²SCAN+rVV10": 548.0, "optB88-vdW": 548.0}, {"member": "Co(iPr-amd)2", "note": "None up to 923 K in RPBE. With shared crowding, none. The cycles already deposit from 523 K in rev-vdW-DF2 (solid C), 498 K in r²SCAN+rVV10 (solid C) and 523 K in optB88-vdW (solid C), and only the favouring of that solid keeps this from counting. How much of it would form wasn't calculated. At 350 °C rev-vdW-DF2 favours solid C after Co(iPr-amd)2, by 0.72 eV an atom; and Co3O4 after N2O, by 0.19 eV an atom. The model keeps such atoms on top, for another dose to remove, so a real film may be less pure, or that solid. With no Hubbard U, rev-vdW-DF2 forms CoO from its elements with a static energy of -1.58 eV, 32% less in size than r²SCAN+rVV10's -2.33, so it may miss an oxide. As the precursor lands, a ligand already lets go of much of its hold on the metal, so its binding includes that, and its first barriers aren't those of the whole molecule. Whether a search finds such a form is partly chance, and can make similar precursors' binding differ by over 2 eV. The precursor's carbon has no sink in the model's main runs, so any that stays shuts the face, and limits the growth by assumption. A lack of deposition by the precursor alone, or a window's upper end, is therefore no sign that it's stable. In the other limit, if its carbon can also become graphite with no barrier, which may be too easy, the precursor alone first goes on depositing at 375 °C in rev-vdW-DF2. Only bare C atoms and chains become graphite, so any other fragments can jam the face, and delay that by over 100 K. Each functional takes free Co(iPr-amd)2 at its own lowest spin, with 1 unpaired electron in rev-vdW-DF2, but 3 in r²SCAN+rVV10 and 3 in RPBE. On the face they all began from rev-vdW-DF2's spin, so one that favours another may bind it too weakly, by up to several tenths of an eV. Near or below the simulated amounts of C*, DFT's layers rebuild the face or react, so their saturation is unsure, and a real face may go on reacting.", "rev-vdW-DF2": 573.0, "r²SCAN+rVV10": 573.0, "optB88-vdW": 548.0}, {"member": "Co(tmeda)Cl2", "note": "None up to 923 K in rev-vdW-DF2, r²SCAN+rVV10, optB88-vdW and RPBE. With no Hubbard U, rev-vdW-DF2 forms CoO from its elements with a static energy of -1.58 eV, 32% less in size than r²SCAN+rVV10's -2.33, so it may miss an oxide. The precursor's carbon has no sink in the model's main runs, so any that stays shuts the face, and limits the growth by assumption. A lack of deposition by the precursor alone, or a window's upper end, is therefore no sign that it's stable. In the other limit, if its carbon can also become graphite with no barrier, which may be too easy, the precursor alone still stops up to 650 °C in rev-vdW-DF2. Other residues, or fragments that don't reach bare C, can still shut the face, so that is no sign of stability either."}, {"member": "Co2(CO)8", "note": "Perhaps lower in rev-vdW-DF2, r²SCAN+rVV10, optB88-vdW and RPBE. At 50 °C rev-vdW-DF2 favours solid Co3O4 after N2O, by 0.09 eV an atom. The model keeps such atoms on top, for another dose to remove, so a real film may be less pure, or that solid. With no Hubbard U, rev-vdW-DF2 forms CoO from its elements with a static energy of -1.58 eV, 32% less in size than r²SCAN+rVV10's -2.33, so it may miss an oxide. The precursor's carbon has no sink in the model's main runs, so any that stays shuts the face, and limits the growth by assumption. A lack of deposition by the precursor alone, or a window's upper end, is therefore no sign that it's stable. In the other limit, if its carbon can also become graphite with no barrier, which may be too easy, the precursor alone first goes on depositing at 50 °C in rev-vdW-DF2. Only bare C atoms and chains become graphite, so any other fragments can jam the face, and delay that by over 100 K.", "rev-vdW-DF2": 323.0, "r²SCAN+rVV10": 323.0, "optB88-vdW": 323.0, "RPBE": 323.0}, {"member": "CoCp(CO)2", "note": "With shared crowding, 923 K. The cycles already deposit from 498 K in rev-vdW-DF2 (solid C), 523 K in r²SCAN+rVV10 (solid C), 523 K in optB88-vdW (solid C) and 623 K in RPBE (solid C), and only the favouring of that solid keeps this from counting. How much of it would form wasn't calculated. At 350 °C rev-vdW-DF2 favours solid C after CoCp(CO)2, by 0.97 eV an atom; and Co3O4 after N2O, by 0.19 eV an atom. The model keeps such atoms on top, for another dose to remove, so a real film may be less pure, or that solid. With no Hubbard U, rev-vdW-DF2 forms CoO from its elements with a static energy of -1.58 eV, 32% less in size than r²SCAN+rVV10's -2.33, so it may miss an oxide. The precursor's carbon has no sink in the model's main runs, so any that stays shuts the face, and limits the growth by assumption. A lack of deposition by the precursor alone, or a window's upper end, is therefore no sign that it's stable. In the other limit, if its carbon can also become graphite with no barrier, which may be too easy, the precursor alone first goes on depositing at 225 °C in rev-vdW-DF2. Only bare C atoms and chains become graphite, so any other fragments can jam the face, and delay that by over 100 K. At 275 °C in optB88-vdW the cycles don't settle, but swing, and their mean is given. Such swings need the model's uniform layer, and may not be real.", "rev-vdW-DF2": 548.0, "r²SCAN+rVV10": 573.0, "optB88-vdW": 548.0, "RPBE": 748.0}, {"member": "CoCp2", "note": "None up to 923 K in RPBE. With shared crowding, none. The cycles already deposit from 498 K in rev-vdW-DF2 (solid C), 523 K in r²SCAN+rVV10 (solid C) and 523 K in optB88-vdW (solid C), and only the favouring of that solid keeps this from counting. How much of it would form wasn't calculated. At 350 °C rev-vdW-DF2 favours solid C after CoCp2, by 0.90 eV an atom; and Co3O4 after N2O, by 0.19 eV an atom. The model keeps such atoms on top, for another dose to remove, so a real film may be less pure, or that solid. With no Hubbard U, rev-vdW-DF2 forms CoO from its elements with a static energy of -1.58 eV, 32% less in size than r²SCAN+rVV10's -2.33, so it may miss an oxide. The precursor's carbon has no sink in the model's main runs, so any that stays shuts the face, and limits the growth by assumption. A lack of deposition by the precursor alone, or a window's upper end, is therefore no sign that it's stable. In the other limit, if its carbon can also become graphite with no barrier, which may be too easy, the precursor alone first goes on depositing at 200 °C in rev-vdW-DF2. Only bare C atoms and chains become graphite, so any other fragments can jam the face, and delay that by over 100 K. Near or below the simulated amounts of C*, DFT's layers rebuild the face or react, so their saturation is unsure, and a real face may go on reacting.", "rev-vdW-DF2": 548.0, "r²SCAN+rVV10": 648.0, "optB88-vdW": 598.0}, {"member": "CoH(PF3)4", "note": "None up to 923 K in optB88-vdW and RPBE. With shared crowding, none. The cycles already deposit from 498 K in r²SCAN+rVV10 (solid Co3O4) and 373 K in optB88-vdW (solid Co3O4), and only the favouring of that solid keeps this from counting. How much of it would form wasn't calculated. At 125 °C rev-vdW-DF2 favours solid Co3O4 after N2O, by 0.12 eV an atom. The model keeps such atoms on top, for another dose to remove, so a real film may be less pure, or that solid. With no Hubbard U, rev-vdW-DF2 forms CoO from its elements with a static energy of -1.58 eV, 32% less in size than r²SCAN+rVV10's -2.33, so it may miss an oxide.", "rev-vdW-DF2": 398.0, "r²SCAN+rVV10": 523.0}], "agreement": {"all methods but RPBE": {"on_each_member's_sign": {"agree": 11, "disagree": 0}, "on_each_pair's_order": {"agree": 23, "disagree": 0, "too_close_to_tell": 30}}, "all methods": {"on_each_member's_sign": {"agree": 11, "disagree": 0}, "on_each_pair's_order": {"agree": 21, "disagree": 2, "too_close_to_tell": 31}}, "r²SCAN+rVV10 against rev-vdW-DF2": {"on_each_member's_sign": {"agree": 10, "disagree": 0}, "on_each_pair's_order": {"agree": 22, "disagree": 0, "too_close_to_tell": 23}, "mean_difference": 22.5, "mean_absolute_difference_as_percent_of_the_mean_size": 9.5, "mean_absolute_difference_in_changes_between_members_as_percent_of_their_mean_size": 57.1}, "optB88-vdW against rev-vdW-DF2": {"on_each_member's_sign": {"agree": 9, "disagree": 0}, "on_each_pair's_order": {"agree": 8, "disagree": 0, "too_close_to_tell": 28}, "mean_difference": 8.33, "mean_absolute_difference_as_percent_of_the_mean_size": 2.6, "mean_absolute_difference_in_changes_between_members_as_percent_of_their_mean_size": 39.5}, "RPBE against rev-vdW-DF2": {"on_each_member's_sign": {"agree": 4, "disagree": 0}, "on_each_pair's_order": {"agree": 2, "disagree": 2, "too_close_to_tell": 2}, "mean_difference": -50.0, "mean_absolute_difference_as_percent_of_the_mean_size": 38.8, "mean_absolute_difference_in_changes_between_members_as_percent_of_their_mean_size": 139.1}}}, {"quantity": "the lowest temperature at which the precursor by itself goes on depositing its metal, or a carbide, nitride, oxide or phosphide of it, in K", "methods_and_checks": ["Our own mean-field simulations of thermal ALD on one face of the film, every 25 °C from 50 to 650 °C, with rate constants from plane-wave DFT: rev-vdW-DF2's structures and vibrations, and each functional's single points. Doses are 10 Pa of the precursor for 2 s and 100 Pa of each co-reactant for 10 s. optB88-vdW is close kin to rev-vdW-DF2, and RPBE has no dispersion, which can give a molecule a false barrier to landing. The model has only the film's own surface and buries free carbon only where a quantity says so, so it can miss the decomposition that ends a real window. It assumes that by-products never return, so that an uphill cycle can run, that a dose of Si or B limits itself, and that just one layer of a compound film can react in a cycle, and mixes freely. It also assumes that H and a co-reactant's own species don't crowd the precursor's, though in DFT's layers they do. Many windows rest on that, so a note gives rev-vdW-DF2's value with shared crowding where it differs. Each cycle has its own list of steps, whose choice can change a carbon-bearing precursor's growth hundreds of times, and decide whether there is any. A full layer can jam, since a step's products need their whole size in it, which can give a false lack of growth. Growth can be very sensitive to those sizes: making one residue 7% smaller cut one cycle's a hundredfold, and giving fragments that differ only in H their own sizes, in place of one, moved some onsets by over 200 K, in several functionals alike. Growth counts as the film's where it's near its composition, the precursor doesn't go on depositing with its residues, and no one foreign solid stays favoured, with over one atom a nm² of its foreign elements on the face, through all the doses (in unlimited growth, the precursor's) of the last cycle, or of most of the last ones where they swing. One usually is after some dose, so a real film may be impure. Growth doesn't count as self-limited where a longer dose of the precursor, or of a co-reactant with Al or Zn, was found to raise the deposit steeply, to several layers. All four functionals put every checked deposition from a halide, a carbonyl or RuO4 too far uphill, by about half of its enthalpy's mean size, so a lack of growth, or etching, may be false even where they agree. This model missed our pass mark against published processes (70% of each outcome right, and temperatures within 50 K, better than guessing their median and 75% in order). So did an earlier version, whose cases guided its changes. It ran at its own doses, on flat faces, and is fitted to no case, but wasn't built blind to any. Growth counted, self-limited or not, at any temperature that the paper tried, unless one foreign solid stayed favoured. The figures are rev-vdW-DF2's. Its new cases are too few for a pass. Of 6 processes that grew the metal, it grew it in 3, but all of those are just old cases with one more dose. In 6 that grew an oxide or a nitride, it grew no metal, but nothing else either. For 7 precursors, its temperatures of decomposition were a mean 219 K from the published ones (42% of the absolute temperature; +162 K with its sign), or 120 K (23%; +40 K) if their carbon can become graphite, against 85 K for guessing their median. Many of the published ones are only upper bounds, and one is disputed. On the old cases, which are no test of the changes, it grew the metal in 19 of the 24 that did (RPBE in 4, and rev-vdW-DF2 in 2 if every adsorbate crowds every other), and wrongly in 3 of the 11 that didn't. It was off by 78 K (16%; +58 K) in 18 lowest reported temperatures of growth, against 47 K for guessing, and by 267 K (50%; +255 K) in 8 of decomposition, or 126 K (24%; +37 K) with graphite, against 86 K. Temperatures outside 50 to 650 °C count as those ends, and without graphite 9 of the 15 precursors didn't decompose below 650 °C. Most of the processes that grew the metal burn the ligands of Ru, Rh or Ir, and none confirms the model's growth from a chloride, or of a silicide or an aluminide. The model also missed our pass mark on published processes for Co, Cu, Ni, Pt, W and four nitrides, with no silicide or aluminide among them. They were listed beforehand, but the model was then changed after runs on closely related cycles, and a few weren't calculated. In rev-vdW-DF2 it grew the metal in 13 of 15 that did (7 if every adsorbate crowds every other, and 4 in RPBE), though two of those were only a Cu precursor's own decomposition. The count stayed at 13 until more of nitrogen's steps were added, which made it 14, but that came after these results had been seen, so the gain is no test. It grew the metal in just 2 of 12 more that had been set aside as poorer tests. It grew a conducting nitride in 2 of 10 that did, and only from 450 °C. Of 28 that gave an oxide, another nitride or nothing, it wrongly grew the conductor in 11 (4 with that crowding), and nothing in 14. With O₂ or O₃ as the only co-reactant, all 12 processes of Co, Cu, Ni and W really gave oxides, but it gave the metal in 7. It was off by a mean 122 K (23% of the absolute temperature; +89 K with its sign) in 11 lowest reported temperatures of growth, most of all on the nitrides, against 79 K for guessing their median. In 11 temperatures of decomposition, many only bounds and none on Cu or Ni, it was off by 264 K (51%; +264 K), or 135 K (26%; +84 K) with graphite, against 66 K. Those figures count as 650 °C the 2 that didn't grow below that, and the 7 that didn't decompose (1 with graphite)."], "members": [{"member": "Co(CH2CHCH2)(CO)3", "note": "No temperature can be given in rev-vdW-DF2, optB88-vdW and RPBE. With shared crowding, 748 K. With no Hubbard U, rev-vdW-DF2 forms CoO from its elements with a static energy of -1.58 eV, 32% less in size than r²SCAN+rVV10's -2.33, so it may miss an oxide. The precursor's carbon has no sink in the model's main runs, so any that stays shuts the face, and limits the growth by assumption. A lack of deposition by the precursor alone, or a window's upper end, is therefore no sign that it's stable. In the other limit, if its carbon can also become graphite with no barrier, which may be too easy, the precursor alone first goes on depositing at 100 °C in rev-vdW-DF2. Only bare C atoms and chains become graphite, so any other fragments can jam the face, and delay that by over 100 K. Near or below the simulated amounts of C*, DFT's layers rebuild the face or react, so their saturation is unsure, and a real face may go on reacting."}, {"member": "Co(CO)3(NO)", "note": "No temperature can be given in RPBE. With no Hubbard U, rev-vdW-DF2 forms CoO from its elements with a static energy of -1.58 eV, 32% less in size than r²SCAN+rVV10's -2.33, so it may miss an oxide. At 150 to 175 °C in rev-vdW-DF2; 125 to 150 °C in r²SCAN+rVV10; 125 to 150 °C in optB88-vdW; 100 to 150 °C in RPBE the deposit rises in step with the precursor's dose, though the precursor alone deposits almost nothing. That run has only the shared steps, and may crowd the precursor's own O, N or Si differently, so either result may be false. The precursor's carbon has no sink in the model's main runs, so any that stays shuts the face, and limits the growth by assumption. A lack of deposition by the precursor alone, or a window's upper end, is therefore no sign that it's stable. In the other limit, if its carbon can also become graphite with no barrier, which may be too easy, the precursor alone first goes on depositing at 225 °C in rev-vdW-DF2. Only bare C atoms and chains become graphite, so any other fragments can jam the face, and delay that by over 100 K.", "rev-vdW-DF2": 498.0, "r²SCAN+rVV10": 448.0, "optB88-vdW": 498.0}, {"member": "Co(EtCp)2", "note": "No temperature can be given in rev-vdW-DF2, r²SCAN+rVV10, optB88-vdW and RPBE. The precursor's carbon has no sink in the model's main runs, so any that stays shuts the face, and limits the growth by assumption. A lack of deposition by the precursor alone, or a window's upper end, is therefore no sign that it's stable. In the other limit, if its carbon can also become graphite with no barrier, which may be too easy, the precursor alone first goes on depositing at 200 °C in rev-vdW-DF2. Only bare C atoms and chains become graphite, so any other fragments can jam the face, and delay that by over 100 K. Near or below the simulated amounts of C*, DFT's layers rebuild the face or react, so their saturation is unsure, and a real face may go on reacting."}, {"member": "Co(Me-amd)2", "note": "No temperature can be given in rev-vdW-DF2, r²SCAN+rVV10, optB88-vdW and RPBE. The precursor's carbon has no sink in the model's main runs, so any that stays shuts the face, and limits the growth by assumption. A lack of deposition by the precursor alone, or a window's upper end, is therefore no sign that it's stable. In the other limit, if its carbon can also become graphite with no barrier, which may be too easy, the precursor alone first goes on depositing at 250 °C in rev-vdW-DF2. Only bare C atoms and chains become graphite, so any other fragments can jam the face, and delay that by over 100 K. Each functional takes free Co(Me-amd)2 at its own lowest spin, with 1 unpaired electron in rev-vdW-DF2, but 3 in r²SCAN+rVV10. On the face they all began from rev-vdW-DF2's spin, so one that favours another may bind it too weakly, by up to several tenths of an eV. Near or below the simulated amounts of C*, DFT's layers rebuild the face or react, so their saturation is unsure, and a real face may go on reacting."}, {"member": "Co(acac)2", "note": "No temperature can be given in rev-vdW-DF2, r²SCAN+rVV10, optB88-vdW and RPBE. With no Hubbard U, rev-vdW-DF2 forms CoO from its elements with a static energy of -1.58 eV, 32% less in size than r²SCAN+rVV10's -2.33, so it may miss an oxide. The precursor's carbon has no sink in the model's main runs, so any that stays shuts the face, and limits the growth by assumption. A lack of deposition by the precursor alone, or a window's upper end, is therefore no sign that it's stable. In the other limit, if its carbon can also become graphite with no barrier, which may be too easy, the precursor alone first goes on depositing at 150 °C in rev-vdW-DF2. Only bare C atoms and chains become graphite, so any other fragments can jam the face, and delay that by over 100 K. Each functional takes free Co(acac)2 at its own lowest spin, with 1 unpaired electron in rev-vdW-DF2, but 3 in r²SCAN+rVV10. On the face they all began from rev-vdW-DF2's spin, so one that favours another may bind it too weakly, by up to several tenths of an eV. Near or below the simulated amounts of C*, DFT's layers rebuild the face or react, so their saturation is unsure, and a real face may go on reacting."}, {"member": "Co(acac)3", "note": "No temperature can be given in rev-vdW-DF2, r²SCAN+rVV10, optB88-vdW and RPBE. With no Hubbard U, rev-vdW-DF2 forms CoO from its elements with a static energy of -1.58 eV, 32% less in size than r²SCAN+rVV10's -2.33, so it may miss an oxide. As the precursor lands, a ligand already lets go of much of its hold on the metal, so its binding includes that, and its first barriers aren't those of the whole molecule. Whether a search finds such a form is partly chance, and can make similar precursors' binding differ by over 2 eV. The precursor's carbon has no sink in the model's main runs, so any that stays shuts the face, and limits the growth by assumption. A lack of deposition by the precursor alone, or a window's upper end, is therefore no sign that it's stable. In the other limit, if its carbon can also become graphite with no barrier, which may be too easy, the precursor alone first goes on depositing at 175 °C in rev-vdW-DF2. Only bare C atoms and chains become graphite, so any other fragments can jam the face, and delay that by over 100 K. Near or below the simulated amounts of C*, DFT's layers rebuild the face or react, so their saturation is unsure, and a real face may go on reacting."}, {"member": "Co(iPr-amd)2", "note": "No temperature can be given in rev-vdW-DF2, r²SCAN+rVV10, optB88-vdW and RPBE. As the precursor lands, a ligand already lets go of much of its hold on the metal, so its binding includes that, and its first barriers aren't those of the whole molecule. Whether a search finds such a form is partly chance, and can make similar precursors' binding differ by over 2 eV. The precursor's carbon has no sink in the model's main runs, so any that stays shuts the face, and limits the growth by assumption. A lack of deposition by the precursor alone, or a window's upper end, is therefore no sign that it's stable. In the other limit, if its carbon can also become graphite with no barrier, which may be too easy, the precursor alone first goes on depositing at 375 °C in rev-vdW-DF2. Only bare C atoms and chains become graphite, so any other fragments can jam the face, and delay that by over 100 K. Each functional takes free Co(iPr-amd)2 at its own lowest spin, with 1 unpaired electron in rev-vdW-DF2, but 3 in r²SCAN+rVV10 and 3 in RPBE. On the face they all began from rev-vdW-DF2's spin, so one that favours another may bind it too weakly, by up to several tenths of an eV. Near or below the simulated amounts of C*, DFT's layers rebuild the face or react, so their saturation is unsure, and a real face may go on reacting."}, {"member": "Co(tmeda)Cl2", "note": "No temperature can be given in rev-vdW-DF2, r²SCAN+rVV10, optB88-vdW and RPBE. The precursor's carbon has no sink in the model's main runs, so any that stays shuts the face, and limits the growth by assumption. A lack of deposition by the precursor alone, or a window's upper end, is therefore no sign that it's stable. In the other limit, if its carbon can also become graphite with no barrier, which may be too easy, the precursor alone still stops up to 650 °C in rev-vdW-DF2. Other residues, or fragments that don't reach bare C, can still shut the face, so that is no sign of stability either."}, {"member": "Co2(CO)8", "note": "Perhaps lower in rev-vdW-DF2, r²SCAN+rVV10, optB88-vdW and RPBE. With no Hubbard U, rev-vdW-DF2 forms CoO from its elements with a static energy of -1.58 eV, 32% less in size than r²SCAN+rVV10's -2.33, so it may miss an oxide. The precursor's carbon has no sink in the model's main runs, so any that stays shuts the face, and limits the growth by assumption. A lack of deposition by the precursor alone, or a window's upper end, is therefore no sign that it's stable. In the other limit, if its carbon can also become graphite with no barrier, which may be too easy, the precursor alone first goes on depositing at 50 °C in rev-vdW-DF2. Only bare C atoms and chains become graphite, so any other fragments can jam the face, and delay that by over 100 K.", "rev-vdW-DF2": 323.0, "r²SCAN+rVV10": 323.0, "optB88-vdW": 323.0, "RPBE": 323.0}, {"member": "CoCp(CO)2", "note": "No temperature can be given in rev-vdW-DF2, r²SCAN+rVV10, optB88-vdW and RPBE. With no Hubbard U, rev-vdW-DF2 forms CoO from its elements with a static energy of -1.58 eV, 32% less in size than r²SCAN+rVV10's -2.33, so it may miss an oxide. The precursor's carbon has no sink in the model's main runs, so any that stays shuts the face, and limits the growth by assumption. A lack of deposition by the precursor alone, or a window's upper end, is therefore no sign that it's stable. In the other limit, if its carbon can also become graphite with no barrier, which may be too easy, the precursor alone first goes on depositing at 225 °C in rev-vdW-DF2. Only bare C atoms and chains become graphite, so any other fragments can jam the face, and delay that by over 100 K."}, {"member": "CoCp2", "note": "No temperature can be given in rev-vdW-DF2, r²SCAN+rVV10, optB88-vdW and RPBE. The precursor's carbon has no sink in the model's main runs, so any that stays shuts the face, and limits the growth by assumption. A lack of deposition by the precursor alone, or a window's upper end, is therefore no sign that it's stable. In the other limit, if its carbon can also become graphite with no barrier, which may be too easy, the precursor alone first goes on depositing at 200 °C in rev-vdW-DF2. Only bare C atoms and chains become graphite, so any other fragments can jam the face, and delay that by over 100 K. Near or below the simulated amounts of C*, DFT's layers rebuild the face or react, so their saturation is unsure, and a real face may go on reacting."}, {"member": "CoH(PF3)4", "note": "None up to 923 K in RPBE. Perhaps lower in optB88-vdW.", "rev-vdW-DF2": 348.0, "r²SCAN+rVV10": 573.0, "optB88-vdW": 323.0}]}, {"quantity": "the lowest temperature at which one dose of the precursor by itself leaves a C atom a nm² in broken ligands, in K", "methods_and_checks": ["Our own mean-field simulations of thermal ALD on one face of the film, every 25 °C from 50 to 650 °C, with rate constants from plane-wave DFT: rev-vdW-DF2's structures and vibrations, and each functional's single points. Doses are 10 Pa of the precursor for 2 s and 100 Pa of each co-reactant for 10 s. optB88-vdW is close kin to rev-vdW-DF2, and RPBE has no dispersion, which can give a molecule a false barrier to landing. The model has only the film's own surface and buries free carbon only where a quantity says so, so it can miss the decomposition that ends a real window. It assumes that by-products never return, so that an uphill cycle can run, that a dose of Si or B limits itself, and that just one layer of a compound film can react in a cycle, and mixes freely. It also assumes that H and a co-reactant's own species don't crowd the precursor's, though in DFT's layers they do. Many windows rest on that, so a note gives rev-vdW-DF2's value with shared crowding where it differs. Each cycle has its own list of steps, whose choice can change a carbon-bearing precursor's growth hundreds of times, and decide whether there is any. A full layer can jam, since a step's products need their whole size in it, which can give a false lack of growth. Growth can be very sensitive to those sizes: making one residue 7% smaller cut one cycle's a hundredfold, and giving fragments that differ only in H their own sizes, in place of one, moved some onsets by over 200 K, in several functionals alike. Growth counts as the film's where it's near its composition, the precursor doesn't go on depositing with its residues, and no one foreign solid stays favoured, with over one atom a nm² of its foreign elements on the face, through all the doses (in unlimited growth, the precursor's) of the last cycle, or of most of the last ones where they swing. One usually is after some dose, so a real film may be impure. Growth doesn't count as self-limited where a longer dose of the precursor, or of a co-reactant with Al or Zn, was found to raise the deposit steeply, to several layers. All four functionals put every checked deposition from a halide, a carbonyl or RuO4 too far uphill, by about half of its enthalpy's mean size, so a lack of growth, or etching, may be false even where they agree. This model missed our pass mark against published processes (70% of each outcome right, and temperatures within 50 K, better than guessing their median and 75% in order). So did an earlier version, whose cases guided its changes. It ran at its own doses, on flat faces, and is fitted to no case, but wasn't built blind to any. Growth counted, self-limited or not, at any temperature that the paper tried, unless one foreign solid stayed favoured. The figures are rev-vdW-DF2's. Its new cases are too few for a pass. Of 6 processes that grew the metal, it grew it in 3, but all of those are just old cases with one more dose. In 6 that grew an oxide or a nitride, it grew no metal, but nothing else either. For 7 precursors, its temperatures of decomposition were a mean 219 K from the published ones (42% of the absolute temperature; +162 K with its sign), or 120 K (23%; +40 K) if their carbon can become graphite, against 85 K for guessing their median. Many of the published ones are only upper bounds, and one is disputed. On the old cases, which are no test of the changes, it grew the metal in 19 of the 24 that did (RPBE in 4, and rev-vdW-DF2 in 2 if every adsorbate crowds every other), and wrongly in 3 of the 11 that didn't. It was off by 78 K (16%; +58 K) in 18 lowest reported temperatures of growth, against 47 K for guessing, and by 267 K (50%; +255 K) in 8 of decomposition, or 126 K (24%; +37 K) with graphite, against 86 K. Temperatures outside 50 to 650 °C count as those ends, and without graphite 9 of the 15 precursors didn't decompose below 650 °C. Most of the processes that grew the metal burn the ligands of Ru, Rh or Ir, and none confirms the model's growth from a chloride, or of a silicide or an aluminide. The model also missed our pass mark on published processes for Co, Cu, Ni, Pt, W and four nitrides, with no silicide or aluminide among them. They were listed beforehand, but the model was then changed after runs on closely related cycles, and a few weren't calculated. In rev-vdW-DF2 it grew the metal in 13 of 15 that did (7 if every adsorbate crowds every other, and 4 in RPBE), though two of those were only a Cu precursor's own decomposition. The count stayed at 13 until more of nitrogen's steps were added, which made it 14, but that came after these results had been seen, so the gain is no test. It grew the metal in just 2 of 12 more that had been set aside as poorer tests. It grew a conducting nitride in 2 of 10 that did, and only from 450 °C. Of 28 that gave an oxide, another nitride or nothing, it wrongly grew the conductor in 11 (4 with that crowding), and nothing in 14. With O₂ or O₃ as the only co-reactant, all 12 processes of Co, Cu, Ni and W really gave oxides, but it gave the metal in 7. It was off by a mean 122 K (23% of the absolute temperature; +89 K with its sign) in 11 lowest reported temperatures of growth, most of all on the nitrides, against 79 K for guessing their median. In 11 temperatures of decomposition, many only bounds and none on Cu or Ni, it was off by 264 K (51%; +264 K), or 135 K (26%; +84 K) with graphite, against 66 K. Those figures count as 650 °C the 2 that didn't grow below that, and the 7 that didn't decompose (1 with graphite)."], "members": [{"member": "Co(CH2CHCH2)(CO)3", "note": "Perhaps lower in rev-vdW-DF2, r²SCAN+rVV10, optB88-vdW and RPBE. With no Hubbard U, rev-vdW-DF2 forms CoO from its elements with a static energy of -1.58 eV, 32% less in size than r²SCAN+rVV10's -2.33, so it may miss an oxide. The precursor's carbon has no sink in the model's main runs, so any that stays shuts the face, and limits the growth by assumption. A lack of deposition by the precursor alone, or a window's upper end, is therefore no sign that it's stable. In the other limit, if its carbon can also become graphite with no barrier, which may be too easy, the precursor alone first goes on depositing at 100 °C in rev-vdW-DF2. Only bare C atoms and chains become graphite, so any other fragments can jam the face, and delay that by over 100 K. Near or below the simulated amounts of C*, DFT's layers rebuild the face or react, so their saturation is unsure, and a real face may go on reacting.", "rev-vdW-DF2": 323.0, "r²SCAN+rVV10": 323.0, "optB88-vdW": 323.0, "RPBE": 323.0}, {"member": "Co(CO)3(NO)", "note": "None up to 923 K in rev-vdW-DF2, r²SCAN+rVV10, optB88-vdW and RPBE. In optB88-vdW it may lie at a temperature above 673 K whose equations couldn't be integrated. With no Hubbard U, rev-vdW-DF2 forms CoO from its elements with a static energy of -1.58 eV, 32% less in size than r²SCAN+rVV10's -2.33, so it may miss an oxide. At 150 to 175 °C in rev-vdW-DF2; 125 to 150 °C in r²SCAN+rVV10; 125 to 150 °C in optB88-vdW; 100 to 150 °C in RPBE the deposit rises in step with the precursor's dose, though the precursor alone deposits almost nothing. That run has only the shared steps, and may crowd the precursor's own O, N or Si differently, so either result may be false. The precursor's carbon has no sink in the model's main runs, so any that stays shuts the face, and limits the growth by assumption. A lack of deposition by the precursor alone, or a window's upper end, is therefore no sign that it's stable. In the other limit, if its carbon can also become graphite with no barrier, which may be too easy, the precursor alone first goes on depositing at 225 °C in rev-vdW-DF2. Only bare C atoms and chains become graphite, so any other fragments can jam the face, and delay that by over 100 K."}, {"member": "Co(EtCp)2", "note": "None up to 923 K in RPBE. Perhaps lower in rev-vdW-DF2, r²SCAN+rVV10 and optB88-vdW. The precursor's carbon has no sink in the model's main runs, so any that stays shuts the face, and limits the growth by assumption. A lack of deposition by the precursor alone, or a window's upper end, is therefore no sign that it's stable. In the other limit, if its carbon can also become graphite with no barrier, which may be too easy, the precursor alone first goes on depositing at 200 °C in rev-vdW-DF2. Only bare C atoms and chains become graphite, so any other fragments can jam the face, and delay that by over 100 K. Near or below the simulated amounts of C*, DFT's layers rebuild the face or react, so their saturation is unsure, and a real face may go on reacting.", "rev-vdW-DF2": 323.0, "r²SCAN+rVV10": 323.0, "optB88-vdW": 323.0}, {"member": "Co(Me-amd)2", "note": "None up to 923 K in RPBE. Perhaps lower in rev-vdW-DF2, r²SCAN+rVV10 and optB88-vdW. The precursor's carbon has no sink in the model's main runs, so any that stays shuts the face, and limits the growth by assumption. A lack of deposition by the precursor alone, or a window's upper end, is therefore no sign that it's stable. In the other limit, if its carbon can also become graphite with no barrier, which may be too easy, the precursor alone first goes on depositing at 250 °C in rev-vdW-DF2. Only bare C atoms and chains become graphite, so any other fragments can jam the face, and delay that by over 100 K. Each functional takes free Co(Me-amd)2 at its own lowest spin, with 1 unpaired electron in rev-vdW-DF2, but 3 in r²SCAN+rVV10. On the face they all began from rev-vdW-DF2's spin, so one that favours another may bind it too weakly, by up to several tenths of an eV. Near or below the simulated amounts of C*, DFT's layers rebuild the face or react, so their saturation is unsure, and a real face may go on reacting.", "rev-vdW-DF2": 323.0, "r²SCAN+rVV10": 323.0, "optB88-vdW": 323.0}, {"member": "Co(acac)2", "note": "None up to 923 K in RPBE. Perhaps lower in rev-vdW-DF2, r²SCAN+rVV10 and optB88-vdW. With no Hubbard U, rev-vdW-DF2 forms CoO from its elements with a static energy of -1.58 eV, 32% less in size than r²SCAN+rVV10's -2.33, so it may miss an oxide. The precursor's carbon has no sink in the model's main runs, so any that stays shuts the face, and limits the growth by assumption. A lack of deposition by the precursor alone, or a window's upper end, is therefore no sign that it's stable. In the other limit, if its carbon can also become graphite with no barrier, which may be too easy, the precursor alone first goes on depositing at 150 °C in rev-vdW-DF2. Only bare C atoms and chains become graphite, so any other fragments can jam the face, and delay that by over 100 K. Each functional takes free Co(acac)2 at its own lowest spin, with 1 unpaired electron in rev-vdW-DF2, but 3 in r²SCAN+rVV10. On the face they all began from rev-vdW-DF2's spin, so one that favours another may bind it too weakly, by up to several tenths of an eV. Near or below the simulated amounts of C*, DFT's layers rebuild the face or react, so their saturation is unsure, and a real face may go on reacting.", "rev-vdW-DF2": 323.0, "r²SCAN+rVV10": 323.0, "optB88-vdW": 323.0}, {"member": "Co(acac)3", "note": "None up to 923 K in RPBE. Perhaps lower in rev-vdW-DF2, r²SCAN+rVV10 and optB88-vdW. With no Hubbard U, rev-vdW-DF2 forms CoO from its elements with a static energy of -1.58 eV, 32% less in size than r²SCAN+rVV10's -2.33, so it may miss an oxide. As the precursor lands, a ligand already lets go of much of its hold on the metal, so its binding includes that, and its first barriers aren't those of the whole molecule. Whether a search finds such a form is partly chance, and can make similar precursors' binding differ by over 2 eV. The precursor's carbon has no sink in the model's main runs, so any that stays shuts the face, and limits the growth by assumption. A lack of deposition by the precursor alone, or a window's upper end, is therefore no sign that it's stable. In the other limit, if its carbon can also become graphite with no barrier, which may be too easy, the precursor alone first goes on depositing at 175 °C in rev-vdW-DF2. Only bare C atoms and chains become graphite, so any other fragments can jam the face, and delay that by over 100 K. Near or below the simulated amounts of C*, DFT's layers rebuild the face or react, so their saturation is unsure, and a real face may go on reacting.", "rev-vdW-DF2": 323.0, "r²SCAN+rVV10": 323.0, "optB88-vdW": 323.0}, {"member": "Co(iPr-amd)2", "note": "None up to 923 K in RPBE. Perhaps lower in rev-vdW-DF2, r²SCAN+rVV10 and optB88-vdW. As the precursor lands, a ligand already lets go of much of its hold on the metal, so its binding includes that, and its first barriers aren't those of the whole molecule. Whether a search finds such a form is partly chance, and can make similar precursors' binding differ by over 2 eV. The precursor's carbon has no sink in the model's main runs, so any that stays shuts the face, and limits the growth by assumption. A lack of deposition by the precursor alone, or a window's upper end, is therefore no sign that it's stable. In the other limit, if its carbon can also become graphite with no barrier, which may be too easy, the precursor alone first goes on depositing at 375 °C in rev-vdW-DF2. Only bare C atoms and chains become graphite, so any other fragments can jam the face, and delay that by over 100 K. Each functional takes free Co(iPr-amd)2 at its own lowest spin, with 1 unpaired electron in rev-vdW-DF2, but 3 in r²SCAN+rVV10 and 3 in RPBE. On the face they all began from rev-vdW-DF2's spin, so one that favours another may bind it too weakly, by up to several tenths of an eV. Near or below the simulated amounts of C*, DFT's layers rebuild the face or react, so their saturation is unsure, and a real face may go on reacting.", "rev-vdW-DF2": 323.0, "r²SCAN+rVV10": 323.0, "optB88-vdW": 323.0}, {"member": "Co(tmeda)Cl2", "note": "None up to 923 K in RPBE. The precursor's carbon has no sink in the model's main runs, so any that stays shuts the face, and limits the growth by assumption. A lack of deposition by the precursor alone, or a window's upper end, is therefore no sign that it's stable. In the other limit, if its carbon can also become graphite with no barrier, which may be too easy, the precursor alone still stops up to 650 °C in rev-vdW-DF2. Other residues, or fragments that don't reach bare C, can still shut the face, so that is no sign of stability either.", "r²SCAN+rVV10": 498.0}, {"member": "Co2(CO)8", "note": "None up to 923 K in rev-vdW-DF2, r²SCAN+rVV10, optB88-vdW and RPBE. With no Hubbard U, rev-vdW-DF2 forms CoO from its elements with a static energy of -1.58 eV, 32% less in size than r²SCAN+rVV10's -2.33, so it may miss an oxide. The precursor's carbon has no sink in the model's main runs, so any that stays shuts the face, and limits the growth by assumption. A lack of deposition by the precursor alone, or a window's upper end, is therefore no sign that it's stable. In the other limit, if its carbon can also become graphite with no barrier, which may be too easy, the precursor alone first goes on depositing at 50 °C in rev-vdW-DF2. Only bare C atoms and chains become graphite, so any other fragments can jam the face, and delay that by over 100 K."}, {"member": "CoCp(CO)2", "note": "Perhaps lower in rev-vdW-DF2, r²SCAN+rVV10 and optB88-vdW. With no Hubbard U, rev-vdW-DF2 forms CoO from its elements with a static energy of -1.58 eV, 32% less in size than r²SCAN+rVV10's -2.33, so it may miss an oxide. The precursor's carbon has no sink in the model's main runs, so any that stays shuts the face, and limits the growth by assumption. A lack of deposition by the precursor alone, or a window's upper end, is therefore no sign that it's stable. In the other limit, if its carbon can also become graphite with no barrier, which may be too easy, the precursor alone first goes on depositing at 225 °C in rev-vdW-DF2. Only bare C atoms and chains become graphite, so any other fragments can jam the face, and delay that by over 100 K.", "rev-vdW-DF2": 323.0, "r²SCAN+rVV10": 323.0, "optB88-vdW": 323.0, "RPBE": 423.0}, {"member": "CoCp2", "note": "None up to 923 K in RPBE. Perhaps lower in rev-vdW-DF2, r²SCAN+rVV10 and optB88-vdW. The precursor's carbon has no sink in the model's main runs, so any that stays shuts the face, and limits the growth by assumption. A lack of deposition by the precursor alone, or a window's upper end, is therefore no sign that it's stable. In the other limit, if its carbon can also become graphite with no barrier, which may be too easy, the precursor alone first goes on depositing at 200 °C in rev-vdW-DF2. Only bare C atoms and chains become graphite, so any other fragments can jam the face, and delay that by over 100 K. Near or below the simulated amounts of C*, DFT's layers rebuild the face or react, so their saturation is unsure, and a real face may go on reacting.", "rev-vdW-DF2": 323.0, "r²SCAN+rVV10": 323.0, "optB88-vdW": 323.0}]}, {"quantity": "the lowest temperature at which the precursor by itself goes on depositing if its carbon can also become graphite with no barrier, in K", "methods_and_checks": ["Our own mean-field simulations of thermal ALD on one face of the film, every 25 °C from 50 to 650 °C, with rate constants from plane-wave DFT: rev-vdW-DF2's structures and vibrations, and each functional's single points. Doses are 10 Pa of the precursor for 2 s and 100 Pa of each co-reactant for 10 s. optB88-vdW is close kin to rev-vdW-DF2, and RPBE has no dispersion, which can give a molecule a false barrier to landing. The model has only the film's own surface and buries free carbon only where a quantity says so, so it can miss the decomposition that ends a real window. It assumes that by-products never return, so that an uphill cycle can run, that a dose of Si or B limits itself, and that just one layer of a compound film can react in a cycle, and mixes freely. It also assumes that H and a co-reactant's own species don't crowd the precursor's, though in DFT's layers they do. Many windows rest on that, so a note gives rev-vdW-DF2's value with shared crowding where it differs. Each cycle has its own list of steps, whose choice can change a carbon-bearing precursor's growth hundreds of times, and decide whether there is any. A full layer can jam, since a step's products need their whole size in it, which can give a false lack of growth. Growth can be very sensitive to those sizes: making one residue 7% smaller cut one cycle's a hundredfold, and giving fragments that differ only in H their own sizes, in place of one, moved some onsets by over 200 K, in several functionals alike. Growth counts as the film's where it's near its composition, the precursor doesn't go on depositing with its residues, and no one foreign solid stays favoured, with over one atom a nm² of its foreign elements on the face, through all the doses (in unlimited growth, the precursor's) of the last cycle, or of most of the last ones where they swing. One usually is after some dose, so a real film may be impure. Growth doesn't count as self-limited where a longer dose of the precursor, or of a co-reactant with Al or Zn, was found to raise the deposit steeply, to several layers. All four functionals put every checked deposition from a halide, a carbonyl or RuO4 too far uphill, by about half of its enthalpy's mean size, so a lack of growth, or etching, may be false even where they agree. This model missed our pass mark against published processes (70% of each outcome right, and temperatures within 50 K, better than guessing their median and 75% in order). So did an earlier version, whose cases guided its changes. It ran at its own doses, on flat faces, and is fitted to no case, but wasn't built blind to any. Growth counted, self-limited or not, at any temperature that the paper tried, unless one foreign solid stayed favoured. The figures are rev-vdW-DF2's. Its new cases are too few for a pass. Of 6 processes that grew the metal, it grew it in 3, but all of those are just old cases with one more dose. In 6 that grew an oxide or a nitride, it grew no metal, but nothing else either. For 7 precursors, its temperatures of decomposition were a mean 219 K from the published ones (42% of the absolute temperature; +162 K with its sign), or 120 K (23%; +40 K) if their carbon can become graphite, against 85 K for guessing their median. Many of the published ones are only upper bounds, and one is disputed. On the old cases, which are no test of the changes, it grew the metal in 19 of the 24 that did (RPBE in 4, and rev-vdW-DF2 in 2 if every adsorbate crowds every other), and wrongly in 3 of the 11 that didn't. It was off by 78 K (16%; +58 K) in 18 lowest reported temperatures of growth, against 47 K for guessing, and by 267 K (50%; +255 K) in 8 of decomposition, or 126 K (24%; +37 K) with graphite, against 86 K. Temperatures outside 50 to 650 °C count as those ends, and without graphite 9 of the 15 precursors didn't decompose below 650 °C. Most of the processes that grew the metal burn the ligands of Ru, Rh or Ir, and none confirms the model's growth from a chloride, or of a silicide or an aluminide. The model also missed our pass mark on published processes for Co, Cu, Ni, Pt, W and four nitrides, with no silicide or aluminide among them. They were listed beforehand, but the model was then changed after runs on closely related cycles, and a few weren't calculated. In rev-vdW-DF2 it grew the metal in 13 of 15 that did (7 if every adsorbate crowds every other, and 4 in RPBE), though two of those were only a Cu precursor's own decomposition. The count stayed at 13 until more of nitrogen's steps were added, which made it 14, but that came after these results had been seen, so the gain is no test. It grew the metal in just 2 of 12 more that had been set aside as poorer tests. It grew a conducting nitride in 2 of 10 that did, and only from 450 °C. Of 28 that gave an oxide, another nitride or nothing, it wrongly grew the conductor in 11 (4 with that crowding), and nothing in 14. With O₂ or O₃ as the only co-reactant, all 12 processes of Co, Cu, Ni and W really gave oxides, but it gave the metal in 7. It was off by a mean 122 K (23% of the absolute temperature; +89 K with its sign) in 11 lowest reported temperatures of growth, most of all on the nitrides, against 79 K for guessing their median. In 11 temperatures of decomposition, many only bounds and none on Cu or Ni, it was off by 264 K (51%; +264 K), or 135 K (26%; +84 K) with graphite, against 66 K. Those figures count as 650 °C the 2 that didn't grow below that, and the 7 that didn't decompose (1 with graphite)."], "members": [{"member": "Co(CH2CHCH2)(CO)3", "note": "With shared crowding, 423 K. With no Hubbard U, rev-vdW-DF2 forms CoO from its elements with a static energy of -1.58 eV, 32% less in size than r²SCAN+rVV10's -2.33, so it may miss an oxide. The precursor's carbon has no sink in the model's main runs, so any that stays shuts the face, and limits the growth by assumption. A lack of deposition by the precursor alone, or a window's upper end, is therefore no sign that it's stable. In the other limit, if its carbon can also become graphite with no barrier, which may be too easy, the precursor alone first goes on depositing at 100 °C in rev-vdW-DF2. Only bare C atoms and chains become graphite, so any other fragments can jam the face, and delay that by over 100 K. Near or below the simulated amounts of C*, DFT's layers rebuild the face or react, so their saturation is unsure, and a real face may go on reacting.", "rev-vdW-DF2": 373.0, "r²SCAN+rVV10": 423.0, "optB88-vdW": 398.0, "RPBE": 423.0}, {"member": "Co(CO)3(NO)", "note": "No temperature can be given in RPBE. With no Hubbard U, rev-vdW-DF2 forms CoO from its elements with a static energy of -1.58 eV, 32% less in size than r²SCAN+rVV10's -2.33, so it may miss an oxide. At 150 to 175 °C in rev-vdW-DF2; 125 to 150 °C in r²SCAN+rVV10; 125 to 150 °C in optB88-vdW; 100 to 150 °C in RPBE the deposit rises in step with the precursor's dose, though the precursor alone deposits almost nothing. That run has only the shared steps, and may crowd the precursor's own O, N or Si differently, so either result may be false. The precursor's carbon has no sink in the model's main runs, so any that stays shuts the face, and limits the growth by assumption. A lack of deposition by the precursor alone, or a window's upper end, is therefore no sign that it's stable. In the other limit, if its carbon can also become graphite with no barrier, which may be too easy, the precursor alone first goes on depositing at 225 °C in rev-vdW-DF2. Only bare C atoms and chains become graphite, so any other fragments can jam the face, and delay that by over 100 K.", "rev-vdW-DF2": 498.0, "r²SCAN+rVV10": 448.0, "optB88-vdW": 498.0}, {"member": "Co(EtCp)2", "note": "No temperature can be given in RPBE. With shared crowding, 498 K. The precursor's carbon has no sink in the model's main runs, so any that stays shuts the face, and limits the growth by assumption. A lack of deposition by the precursor alone, or a window's upper end, is therefore no sign that it's stable. In the other limit, if its carbon can also become graphite with no barrier, which may be too easy, the precursor alone first goes on depositing at 200 °C in rev-vdW-DF2. Only bare C atoms and chains become graphite, so any other fragments can jam the face, and delay that by over 100 K. Near or below the simulated amounts of C*, DFT's layers rebuild the face or react, so their saturation is unsure, and a real face may go on reacting."}, {"member": "Co(Me-amd)2", "note": "No temperature can be given in RPBE. The precursor's carbon has no sink in the model's main runs, so any that stays shuts the face, and limits the growth by assumption. A lack of deposition by the precursor alone, or a window's upper end, is therefore no sign that it's stable. In the other limit, if its carbon can also become graphite with no barrier, which may be too easy, the precursor alone first goes on depositing at 250 °C in rev-vdW-DF2. Only bare C atoms and chains become graphite, so any other fragments can jam the face, and delay that by over 100 K. Each functional takes free Co(Me-amd)2 at its own lowest spin, with 1 unpaired electron in rev-vdW-DF2, but 3 in r²SCAN+rVV10. On the face they all began from rev-vdW-DF2's spin, so one that favours another may bind it too weakly, by up to several tenths of an eV. Near or below the simulated amounts of C*, DFT's layers rebuild the face or react, so their saturation is unsure, and a real face may go on reacting.", "rev-vdW-DF2": 523.0, "r²SCAN+rVV10": 573.0, "optB88-vdW": 548.0}, {"member": "Co(acac)2", "note": "No temperature can be given in RPBE. With no Hubbard U, rev-vdW-DF2 forms CoO from its elements with a static energy of -1.58 eV, 32% less in size than r²SCAN+rVV10's -2.33, so it may miss an oxide. The precursor's carbon has no sink in the model's main runs, so any that stays shuts the face, and limits the growth by assumption. A lack of deposition by the precursor alone, or a window's upper end, is therefore no sign that it's stable. In the other limit, if its carbon can also become graphite with no barrier, which may be too easy, the precursor alone first goes on depositing at 150 °C in rev-vdW-DF2. Only bare C atoms and chains become graphite, so any other fragments can jam the face, and delay that by over 100 K. Each functional takes free Co(acac)2 at its own lowest spin, with 1 unpaired electron in rev-vdW-DF2, but 3 in r²SCAN+rVV10. On the face they all began from rev-vdW-DF2's spin, so one that favours another may bind it too weakly, by up to several tenths of an eV. Near or below the simulated amounts of C*, DFT's layers rebuild the face or react, so their saturation is unsure, and a real face may go on reacting.", "rev-vdW-DF2": 423.0, "optB88-vdW": 423.0}, {"member": "Co(acac)3", "note": "No temperature can be given in RPBE. With no Hubbard U, rev-vdW-DF2 forms CoO from its elements with a static energy of -1.58 eV, 32% less in size than r²SCAN+rVV10's -2.33, so it may miss an oxide. As the precursor lands, a ligand already lets go of much of its hold on the metal, so its binding includes that, and its first barriers aren't those of the whole molecule. Whether a search finds such a form is partly chance, and can make similar precursors' binding differ by over 2 eV. The precursor's carbon has no sink in the model's main runs, so any that stays shuts the face, and limits the growth by assumption. A lack of deposition by the precursor alone, or a window's upper end, is therefore no sign that it's stable. In the other limit, if its carbon can also become graphite with no barrier, which may be too easy, the precursor alone first goes on depositing at 175 °C in rev-vdW-DF2. Only bare C atoms and chains become graphite, so any other fragments can jam the face, and delay that by over 100 K. Near or below the simulated amounts of C*, DFT's layers rebuild the face or react, so their saturation is unsure, and a real face may go on reacting.", "rev-vdW-DF2": 448.0, "optB88-vdW": 423.0}, {"member": "Co(iPr-amd)2", "note": "No temperature can be given in RPBE. As the precursor lands, a ligand already lets go of much of its hold on the metal, so its binding includes that, and its first barriers aren't those of the whole molecule. Whether a search finds such a form is partly chance, and can make similar precursors' binding differ by over 2 eV. The precursor's carbon has no sink in the model's main runs, so any that stays shuts the face, and limits the growth by assumption. A lack of deposition by the precursor alone, or a window's upper end, is therefore no sign that it's stable. In the other limit, if its carbon can also become graphite with no barrier, which may be too easy, the precursor alone first goes on depositing at 375 °C in rev-vdW-DF2. Only bare C atoms and chains become graphite, so any other fragments can jam the face, and delay that by over 100 K. Each functional takes free Co(iPr-amd)2 at its own lowest spin, with 1 unpaired electron in rev-vdW-DF2, but 3 in r²SCAN+rVV10 and 3 in RPBE. On the face they all began from rev-vdW-DF2's spin, so one that favours another may bind it too weakly, by up to several tenths of an eV. Near or below the simulated amounts of C*, DFT's layers rebuild the face or react, so their saturation is unsure, and a real face may go on reacting.", "rev-vdW-DF2": 648.0, "optB88-vdW": 648.0}, {"member": "Co(tmeda)Cl2", "note": "No temperature can be given in rev-vdW-DF2, r²SCAN+rVV10, optB88-vdW and RPBE. The precursor's carbon has no sink in the model's main runs, so any that stays shuts the face, and limits the growth by assumption. A lack of deposition by the precursor alone, or a window's upper end, is therefore no sign that it's stable. In the other limit, if its carbon can also become graphite with no barrier, which may be too easy, the precursor alone still stops up to 650 °C in rev-vdW-DF2. Other residues, or fragments that don't reach bare C, can still shut the face, so that is no sign of stability either."}, {"member": "Co2(CO)8", "note": "Perhaps lower in rev-vdW-DF2, r²SCAN+rVV10, optB88-vdW and RPBE. With no Hubbard U, rev-vdW-DF2 forms CoO from its elements with a static energy of -1.58 eV, 32% less in size than r²SCAN+rVV10's -2.33, so it may miss an oxide. The precursor's carbon has no sink in the model's main runs, so any that stays shuts the face, and limits the growth by assumption. A lack of deposition by the precursor alone, or a window's upper end, is therefore no sign that it's stable. In the other limit, if its carbon can also become graphite with no barrier, which may be too easy, the precursor alone first goes on depositing at 50 °C in rev-vdW-DF2. Only bare C atoms and chains become graphite, so any other fragments can jam the face, and delay that by over 100 K.", "rev-vdW-DF2": 323.0, "r²SCAN+rVV10": 323.0, "optB88-vdW": 323.0, "RPBE": 323.0}, {"member": "CoCp(CO)2", "note": "With shared crowding, 523 K. With no Hubbard U, rev-vdW-DF2 forms CoO from its elements with a static energy of -1.58 eV, 32% less in size than r²SCAN+rVV10's -2.33, so it may miss an oxide. The precursor's carbon has no sink in the model's main runs, so any that stays shuts the face, and limits the growth by assumption. A lack of deposition by the precursor alone, or a window's upper end, is therefore no sign that it's stable. In the other limit, if its carbon can also become graphite with no barrier, which may be too easy, the precursor alone first goes on depositing at 225 °C in rev-vdW-DF2. Only bare C atoms and chains become graphite, so any other fragments can jam the face, and delay that by over 100 K.", "rev-vdW-DF2": 498.0, "r²SCAN+rVV10": 548.0, "optB88-vdW": 548.0, "RPBE": 548.0}, {"member": "CoCp2", "note": "No temperature can be given in RPBE. With shared crowding, 498 K. The precursor's carbon has no sink in the model's main runs, so any that stays shuts the face, and limits the growth by assumption. A lack of deposition by the precursor alone, or a window's upper end, is therefore no sign that it's stable. In the other limit, if its carbon can also become graphite with no barrier, which may be too easy, the precursor alone first goes on depositing at 200 °C in rev-vdW-DF2. Only bare C atoms and chains become graphite, so any other fragments can jam the face, and delay that by over 100 K. Near or below the simulated amounts of C*, DFT's layers rebuild the face or react, so their saturation is unsure, and a real face may go on reacting.", "r²SCAN+rVV10": 523.0, "optB88-vdW": 523.0}]}, {"quantity": "the width of the film's window of self-limited growth up to 400 °C, in K (25 for each temperature in it)", "methods_and_checks": ["Our own mean-field simulations of thermal ALD on one face of the film, every 25 °C from 50 to 650 °C, with rate constants from plane-wave DFT: rev-vdW-DF2's structures and vibrations, and each functional's single points. Doses are 10 Pa of the precursor for 2 s and 100 Pa of each co-reactant for 10 s. optB88-vdW is close kin to rev-vdW-DF2, and RPBE has no dispersion, which can give a molecule a false barrier to landing. The model has only the film's own surface and buries free carbon only where a quantity says so, so it can miss the decomposition that ends a real window. It assumes that by-products never return, so that an uphill cycle can run, that a dose of Si or B limits itself, and that just one layer of a compound film can react in a cycle, and mixes freely. It also assumes that H and a co-reactant's own species don't crowd the precursor's, though in DFT's layers they do. Many windows rest on that, so a note gives rev-vdW-DF2's value with shared crowding where it differs. Each cycle has its own list of steps, whose choice can change a carbon-bearing precursor's growth hundreds of times, and decide whether there is any. A full layer can jam, since a step's products need their whole size in it, which can give a false lack of growth. Growth can be very sensitive to those sizes: making one residue 7% smaller cut one cycle's a hundredfold, and giving fragments that differ only in H their own sizes, in place of one, moved some onsets by over 200 K, in several functionals alike. Growth counts as the film's where it's near its composition, the precursor doesn't go on depositing with its residues, and no one foreign solid stays favoured, with over one atom a nm² of its foreign elements on the face, through all the doses (in unlimited growth, the precursor's) of the last cycle, or of most of the last ones where they swing. One usually is after some dose, so a real film may be impure. Growth doesn't count as self-limited where a longer dose of the precursor, or of a co-reactant with Al or Zn, was found to raise the deposit steeply, to several layers. All four functionals put every checked deposition from a halide, a carbonyl or RuO4 too far uphill, by about half of its enthalpy's mean size, so a lack of growth, or etching, may be false even where they agree. This model missed our pass mark against published processes (70% of each outcome right, and temperatures within 50 K, better than guessing their median and 75% in order). So did an earlier version, whose cases guided its changes. It ran at its own doses, on flat faces, and is fitted to no case, but wasn't built blind to any. Growth counted, self-limited or not, at any temperature that the paper tried, unless one foreign solid stayed favoured. The figures are rev-vdW-DF2's. Its new cases are too few for a pass. Of 6 processes that grew the metal, it grew it in 3, but all of those are just old cases with one more dose. In 6 that grew an oxide or a nitride, it grew no metal, but nothing else either. For 7 precursors, its temperatures of decomposition were a mean 219 K from the published ones (42% of the absolute temperature; +162 K with its sign), or 120 K (23%; +40 K) if their carbon can become graphite, against 85 K for guessing their median. Many of the published ones are only upper bounds, and one is disputed. On the old cases, which are no test of the changes, it grew the metal in 19 of the 24 that did (RPBE in 4, and rev-vdW-DF2 in 2 if every adsorbate crowds every other), and wrongly in 3 of the 11 that didn't. It was off by 78 K (16%; +58 K) in 18 lowest reported temperatures of growth, against 47 K for guessing, and by 267 K (50%; +255 K) in 8 of decomposition, or 126 K (24%; +37 K) with graphite, against 86 K. Temperatures outside 50 to 650 °C count as those ends, and without graphite 9 of the 15 precursors didn't decompose below 650 °C. Most of the processes that grew the metal burn the ligands of Ru, Rh or Ir, and none confirms the model's growth from a chloride, or of a silicide or an aluminide. The model also missed our pass mark on published processes for Co, Cu, Ni, Pt, W and four nitrides, with no silicide or aluminide among them. They were listed beforehand, but the model was then changed after runs on closely related cycles, and a few weren't calculated. In rev-vdW-DF2 it grew the metal in 13 of 15 that did (7 if every adsorbate crowds every other, and 4 in RPBE), though two of those were only a Cu precursor's own decomposition. The count stayed at 13 until more of nitrogen's steps were added, which made it 14, but that came after these results had been seen, so the gain is no test. It grew the metal in just 2 of 12 more that had been set aside as poorer tests. It grew a conducting nitride in 2 of 10 that did, and only from 450 °C. Of 28 that gave an oxide, another nitride or nothing, it wrongly grew the conductor in 11 (4 with that crowding), and nothing in 14. With O₂ or O₃ as the only co-reactant, all 12 processes of Co, Cu, Ni and W really gave oxides, but it gave the metal in 7. It was off by a mean 122 K (23% of the absolute temperature; +89 K with its sign) in 11 lowest reported temperatures of growth, most of all on the nitrides, against 79 K for guessing their median. In 11 temperatures of decomposition, many only bounds and none on Cu or Ni, it was off by 264 K (51%; +264 K), or 135 K (26%; +84 K) with graphite, against 66 K. Those figures count as 650 °C the 2 that didn't grow below that, and the 7 that didn't decompose (1 with graphite)."], "members": [{"member": "Co(CH2CHCH2)(CO)3", "note": "With shared crowding, 0 K. The precursor's own deposition leaves 0 K of rev-vdW-DF2's window if its carbon can also become graphite with no barrier. At 350 °C rev-vdW-DF2 favours solid C after Co(CH2CHCH2)(CO)3, by 1.06 eV an atom; and Co3O4 after N2O, by 0.19 eV an atom. The model keeps such atoms on top, for another dose to remove, so a real film may be less pure, or that solid. With no Hubbard U, rev-vdW-DF2 forms CoO from its elements with a static energy of -1.58 eV, 32% less in size than r²SCAN+rVV10's -2.33, so it may miss an oxide. The precursor's carbon has no sink in the model's main runs, so any that stays shuts the face, and limits the growth by assumption. A lack of deposition by the precursor alone, or a window's upper end, is therefore no sign that it's stable. In the other limit, if its carbon can also become graphite with no barrier, which may be too easy, the precursor alone first goes on depositing at 100 °C in rev-vdW-DF2. Only bare C atoms and chains become graphite, so any other fragments can jam the face, and delay that by over 100 K. At 175 °C in rev-vdW-DF2 the cycles don't settle, but swing, and their mean is given. Such swings need the model's uniform layer, and may not be real. Near or below the simulated amounts of C*, DFT's layers rebuild the face or react, so their saturation is unsure, and a real face may go on reacting.", "rev-vdW-DF2": 150.0, "r²SCAN+rVV10": 0.0, "optB88-vdW": 150.0, "RPBE": 0.0}, {"member": "Co(CO)3(NO)", "note": "With no Hubbard U, rev-vdW-DF2 forms CoO from its elements with a static energy of -1.58 eV, 32% less in size than r²SCAN+rVV10's -2.33, so it may miss an oxide. At 150 to 175 °C in rev-vdW-DF2; 125 to 150 °C in r²SCAN+rVV10; 125 to 150 °C in optB88-vdW; 100 to 150 °C in RPBE the deposit rises in step with the precursor's dose, though the precursor alone deposits almost nothing. That run has only the shared steps, and may crowd the precursor's own O, N or Si differently, so either result may be false. The precursor's carbon has no sink in the model's main runs, so any that stays shuts the face, and limits the growth by assumption. A lack of deposition by the precursor alone, or a window's upper end, is therefore no sign that it's stable. In the other limit, if its carbon can also become graphite with no barrier, which may be too easy, the precursor alone first goes on depositing at 225 °C in rev-vdW-DF2. Only bare C atoms and chains become graphite, so any other fragments can jam the face, and delay that by over 100 K.", "rev-vdW-DF2": 0.0, "r²SCAN+rVV10": 0.0, "optB88-vdW": 0.0, "RPBE": 0.0}, {"member": "Co(EtCp)2", "note": "With shared crowding, 0 K. The precursor's own deposition leaves 0 K of rev-vdW-DF2's window if its carbon can also become graphite with no barrier. At 350 °C rev-vdW-DF2 favours solid C after Co(EtCp)2, by 0.72 eV an atom; and Co3O4 after N2O, by 0.19 eV an atom. The model keeps such atoms on top, for another dose to remove, so a real film may be less pure, or that solid. With no Hubbard U, rev-vdW-DF2 forms CoO from its elements with a static energy of -1.58 eV, 32% less in size than r²SCAN+rVV10's -2.33, so it may miss an oxide. The precursor's carbon has no sink in the model's main runs, so any that stays shuts the face, and limits the growth by assumption. A lack of deposition by the precursor alone, or a window's upper end, is therefore no sign that it's stable. In the other limit, if its carbon can also become graphite with no barrier, which may be too easy, the precursor alone first goes on depositing at 200 °C in rev-vdW-DF2. Only bare C atoms and chains become graphite, so any other fragments can jam the face, and delay that by over 100 K. Near or below the simulated amounts of C*, DFT's layers rebuild the face or react, so their saturation is unsure, and a real face may go on reacting.", "rev-vdW-DF2": 150.0, "r²SCAN+rVV10": 75.0, "optB88-vdW": 125.0, "RPBE": 0.0}, {"member": "Co(Me-amd)2", "note": "With shared crowding, 0 K. The precursor's own deposition leaves 0 K of rev-vdW-DF2's window if its carbon can also become graphite with no barrier. At 350 °C rev-vdW-DF2 favours solid C after Co(Me-amd)2, by 0.81 eV an atom; and Co3O4 after N2O, by 0.19 eV an atom. The model keeps such atoms on top, for another dose to remove, so a real film may be less pure, or that solid. With no Hubbard U, rev-vdW-DF2 forms CoO from its elements with a static energy of -1.58 eV, 32% less in size than r²SCAN+rVV10's -2.33, so it may miss an oxide. The precursor's carbon has no sink in the model's main runs, so any that stays shuts the face, and limits the growth by assumption. A lack of deposition by the precursor alone, or a window's upper end, is therefore no sign that it's stable. In the other limit, if its carbon can also become graphite with no barrier, which may be too easy, the precursor alone first goes on depositing at 250 °C in rev-vdW-DF2. Only bare C atoms and chains become graphite, so any other fragments can jam the face, and delay that by over 100 K. Each functional takes free Co(Me-amd)2 at its own lowest spin, with 1 unpaired electron in rev-vdW-DF2, but 3 in r²SCAN+rVV10. On the face they all began from rev-vdW-DF2's spin, so one that favours another may bind it too weakly, by up to several tenths of an eV. At 225 °C in r²SCAN+rVV10 the cycles don't settle, but swing, and their mean is given. Such swings need the model's uniform layer, and may not be real. Near or below the simulated amounts of C*, DFT's layers rebuild the face or react, so their saturation is unsure, and a real face may go on reacting.", "rev-vdW-DF2": 125.0, "r²SCAN+rVV10": 75.0, "optB88-vdW": 100.0, "RPBE": 0.0}, {"member": "Co(acac)2", "note": "With shared crowding, 0 K. The precursor's own deposition leaves 0 K of rev-vdW-DF2's window if its carbon can also become graphite with no barrier. At 350 °C rev-vdW-DF2 favours solid C after Co(acac)2, by 0.83 eV an atom; and Co3O4 after N2O, by 0.19 eV an atom. The model keeps such atoms on top, for another dose to remove, so a real film may be less pure, or that solid. With no Hubbard U, rev-vdW-DF2 forms CoO from its elements with a static energy of -1.58 eV, 32% less in size than r²SCAN+rVV10's -2.33, so it may miss an oxide. The precursor's carbon has no sink in the model's main runs, so any that stays shuts the face, and limits the growth by assumption. A lack of deposition by the precursor alone, or a window's upper end, is therefore no sign that it's stable. In the other limit, if its carbon can also become graphite with no barrier, which may be too easy, the precursor alone first goes on depositing at 150 °C in rev-vdW-DF2. Only bare C atoms and chains become graphite, so any other fragments can jam the face, and delay that by over 100 K. Each functional takes free Co(acac)2 at its own lowest spin, with 1 unpaired electron in rev-vdW-DF2, but 3 in r²SCAN+rVV10. On the face they all began from rev-vdW-DF2's spin, so one that favours another may bind it too weakly, by up to several tenths of an eV. Near or below the simulated amounts of C*, DFT's layers rebuild the face or react, so their saturation is unsure, and a real face may go on reacting.", "rev-vdW-DF2": 150.0, "r²SCAN+rVV10": 150.0, "optB88-vdW": 150.0, "RPBE": 0.0}, {"member": "Co(acac)3", "note": "With shared crowding, 0 K. The precursor's own deposition leaves 0 K of rev-vdW-DF2's window if its carbon can also become graphite with no barrier. At 350 °C rev-vdW-DF2 favours solid C after Co(acac)3, by 0.75 eV an atom; and Co3O4 after N2O, by 0.19 eV an atom. The model keeps such atoms on top, for another dose to remove, so a real film may be less pure, or that solid. With no Hubbard U, rev-vdW-DF2 forms CoO from its elements with a static energy of -1.58 eV, 32% less in size than r²SCAN+rVV10's -2.33, so it may miss an oxide. As the precursor lands, a ligand already lets go of much of its hold on the metal, so its binding includes that, and its first barriers aren't those of the whole molecule. Whether a search finds such a form is partly chance, and can make similar precursors' binding differ by over 2 eV. The precursor's carbon has no sink in the model's main runs, so any that stays shuts the face, and limits the growth by assumption. A lack of deposition by the precursor alone, or a window's upper end, is therefore no sign that it's stable. In the other limit, if its carbon can also become graphite with no barrier, which may be too easy, the precursor alone first goes on depositing at 175 °C in rev-vdW-DF2. Only bare C atoms and chains become graphite, so any other fragments can jam the face, and delay that by over 100 K. Near or below the simulated amounts of C*, DFT's layers rebuild the face or react, so their saturation is unsure, and a real face may go on reacting.", "rev-vdW-DF2": 150.0, "r²SCAN+rVV10": 150.0, "optB88-vdW": 150.0, "RPBE": 0.0}, {"member": "Co(iPr-amd)2", "note": "With shared crowding, 0 K. The precursor's own deposition leaves 100 K of rev-vdW-DF2's window if its carbon can also become graphite with no barrier. At 350 °C rev-vdW-DF2 favours solid C after Co(iPr-amd)2, by 0.72 eV an atom; and Co3O4 after N2O, by 0.19 eV an atom. The model keeps such atoms on top, for another dose to remove, so a real film may be less pure, or that solid. With no Hubbard U, rev-vdW-DF2 forms CoO from its elements with a static energy of -1.58 eV, 32% less in size than r²SCAN+rVV10's -2.33, so it may miss an oxide. As the precursor lands, a ligand already lets go of much of its hold on the metal, so its binding includes that, and its first barriers aren't those of the whole molecule. Whether a search finds such a form is partly chance, and can make similar precursors' binding differ by over 2 eV. The precursor's carbon has no sink in the model's main runs, so any that stays shuts the face, and limits the growth by assumption. A lack of deposition by the precursor alone, or a window's upper end, is therefore no sign that it's stable. In the other limit, if its carbon can also become graphite with no barrier, which may be too easy, the precursor alone first goes on depositing at 375 °C in rev-vdW-DF2. Only bare C atoms and chains become graphite, so any other fragments can jam the face, and delay that by over 100 K. Each functional takes free Co(iPr-amd)2 at its own lowest spin, with 1 unpaired electron in rev-vdW-DF2, but 3 in r²SCAN+rVV10 and 3 in RPBE. On the face they all began from rev-vdW-DF2's spin, so one that favours another may bind it too weakly, by up to several tenths of an eV. Near or below the simulated amounts of C*, DFT's layers rebuild the face or react, so their saturation is unsure, and a real face may go on reacting.", "rev-vdW-DF2": 125.0, "r²SCAN+rVV10": 125.0, "optB88-vdW": 150.0, "RPBE": 0.0}, {"member": "Co(tmeda)Cl2", "note": "With no Hubbard U, rev-vdW-DF2 forms CoO from its elements with a static energy of -1.58 eV, 32% less in size than r²SCAN+rVV10's -2.33, so it may miss an oxide. The precursor's carbon has no sink in the model's main runs, so any that stays shuts the face, and limits the growth by assumption. A lack of deposition by the precursor alone, or a window's upper end, is therefore no sign that it's stable. In the other limit, if its carbon can also become graphite with no barrier, which may be too easy, the precursor alone still stops up to 650 °C in rev-vdW-DF2. Other residues, or fragments that don't reach bare C, can still shut the face, so that is no sign of stability either.", "rev-vdW-DF2": 0.0, "r²SCAN+rVV10": 0.0, "optB88-vdW": 0.0, "RPBE": 0.0}, {"member": "Co2(CO)8", "note": "At 50 °C rev-vdW-DF2 favours solid Co3O4 after N2O, by 0.09 eV an atom. The model keeps such atoms on top, for another dose to remove, so a real film may be less pure, or that solid. With no Hubbard U, rev-vdW-DF2 forms CoO from its elements with a static energy of -1.58 eV, 32% less in size than r²SCAN+rVV10's -2.33, so it may miss an oxide. The precursor's carbon has no sink in the model's main runs, so any that stays shuts the face, and limits the growth by assumption. A lack of deposition by the precursor alone, or a window's upper end, is therefore no sign that it's stable. In the other limit, if its carbon can also become graphite with no barrier, which may be too easy, the precursor alone first goes on depositing at 50 °C in rev-vdW-DF2. Only bare C atoms and chains become graphite, so any other fragments can jam the face, and delay that by over 100 K.", "r²SCAN+rVV10": 0.0, "optB88-vdW": 0.0, "RPBE": 0.0}, {"member": "CoCp(CO)2", "note": "With shared crowding, 0 K. The precursor's own deposition leaves 0 K of rev-vdW-DF2's window if its carbon can also become graphite with no barrier. At 350 °C rev-vdW-DF2 favours solid C after CoCp(CO)2, by 0.97 eV an atom; and Co3O4 after N2O, by 0.19 eV an atom. The model keeps such atoms on top, for another dose to remove, so a real film may be less pure, or that solid. With no Hubbard U, rev-vdW-DF2 forms CoO from its elements with a static energy of -1.58 eV, 32% less in size than r²SCAN+rVV10's -2.33, so it may miss an oxide. The precursor's carbon has no sink in the model's main runs, so any that stays shuts the face, and limits the growth by assumption. A lack of deposition by the precursor alone, or a window's upper end, is therefore no sign that it's stable. In the other limit, if its carbon can also become graphite with no barrier, which may be too easy, the precursor alone first goes on depositing at 225 °C in rev-vdW-DF2. Only bare C atoms and chains become graphite, so any other fragments can jam the face, and delay that by over 100 K. At 275 °C in optB88-vdW the cycles don't settle, but swing, and their mean is given. Such swings need the model's uniform layer, and may not be real.", "rev-vdW-DF2": 150.0, "r²SCAN+rVV10": 125.0, "optB88-vdW": 100.0, "RPBE": 0.0}, {"member": "CoCp2", "note": "With shared crowding, 0 K. The precursor's own deposition leaves 0 K of rev-vdW-DF2's window if its carbon can also become graphite with no barrier. At 350 °C rev-vdW-DF2 favours solid C after CoCp2, by 0.90 eV an atom; and Co3O4 after N2O, by 0.19 eV an atom. The model keeps such atoms on top, for another dose to remove, so a real film may be less pure, or that solid. With no Hubbard U, rev-vdW-DF2 forms CoO from its elements with a static energy of -1.58 eV, 32% less in size than r²SCAN+rVV10's -2.33, so it may miss an oxide. The precursor's carbon has no sink in the model's main runs, so any that stays shuts the face, and limits the growth by assumption. A lack of deposition by the precursor alone, or a window's upper end, is therefore no sign that it's stable. In the other limit, if its carbon can also become graphite with no barrier, which may be too easy, the precursor alone first goes on depositing at 200 °C in rev-vdW-DF2. Only bare C atoms and chains become graphite, so any other fragments can jam the face, and delay that by over 100 K. Near or below the simulated amounts of C*, DFT's layers rebuild the face or react, so their saturation is unsure, and a real face may go on reacting.", "rev-vdW-DF2": 150.0, "r²SCAN+rVV10": 50.0, "optB88-vdW": 100.0, "RPBE": 0.0}, {"member": "CoH(PF3)4", "note": "With no Hubbard U, rev-vdW-DF2 forms CoO from its elements with a static energy of -1.58 eV, 32% less in size than r²SCAN+rVV10's -2.33, so it may miss an oxide.", "rev-vdW-DF2": 0.0, "optB88-vdW": 0.0, "RPBE": 0.0}]}]}